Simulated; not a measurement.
{"formula": "Y5CuW8O32", "space_group": "C2", "property": "orbital make-up of the electronic states", "method": {"name": "r²SCAN, with Löwdin's projections of the states", "program": "our DFT code", "known_error": "In our tests on 61 crystals, our DFT code and VASP agreed within 0.05 eV on a centre and 1 point on a share nine times in ten, but another choice of orbitals often changes a share by 10 to 60% of itself, and typically moves a centre by 0.1 eV, or by 0.3 for an early metal's d and 0.7 for a metal's p."}, "notes": ["Our DFT code projects the states on free atoms' orbitals, made orthogonal by Löwdin's method, and our own script averages over energy, so counts and shares are approximate.", "A shell's centre is the mean energy of the middle 80% of its filled states, over all its element's atoms, and its marks are the means around their 10% and 90% points. Its count includes its share of the bonds, so a formally empty shell has one too.", "What a shell has below the lowest energy that is counted, as in the 2s bands of N, O and F, is left out, so its count can be short.", "Energies are from the valence-band top, and states are counted down to −12 eV. A shell may have gaps between its marks, so its centre is a mean and needn't be a level. Weight in a distant band can pull a mark far out, and the centre too.", "The shares of the highest filled and the lowest empty state are means over any states that are degenerate with them. Those within 0.3 eV can differ, since a flatter band nearby can outweigh that state.", "The rest of the states lies in shells that aren't named, such as most elements' outer s, or in no orbital, as between the atoms. Most metals' empty p shells aren't projected on, so their neighbours' counts and shares take in part of that weight.", "The d shell of Y is wide enough to take in part of the neighbours' states, so its weight in the filled states can be too high.", "These states are calculated without spin–orbit coupling, which would split W 5d.", "The remaining notes are on the crystal's structure and ground state.", "r²SCAN puts Cu's and Ag's filled d levels too high, so such a compound's gap is typically 0.8 to 1.5 eV too narrow, and can close."], "values": {"filled_shells": {"Y 4d": {"electrons_per_atom": 1.1, "centre_eV": -5.56, "lower_mark_eV": -7.6, "upper_mark_eV": -3.5}, "Cu 3d": {"electrons_per_atom": 9.7, "centre_eV": -0.53, "lower_mark_eV": -1.8, "upper_mark_eV": 0.0}, "W 5d": {"electrons_per_atom": 3.1, "centre_eV": -6.57, "lower_mark_eV": -7.9, "upper_mark_eV": -4.5}, "O 2p": {"electrons_per_atom": 4.8, "centre_eV": -4.88, "lower_mark_eV": -7.4, "upper_mark_eV": -3.1}}, "shares_within_0.3_eV_of_the_valence_band_top_percent": {"Cu 3d": 81, "O 2p": 9, "W 5d": 6, "the rest": 3}, "shares_within_0.3_eV_of_the_conduction_band_bottom_percent": {"W 5d": 66, "O 2p": 27, "Y 4d": 4, "the rest": 3}, "shares_of_the_highest_filled_state_percent": {"Cu 3d": 78, "O 2p": 10, "W 5d": 8, "Y 4d": 1, "the rest": 3}, "shares_of_the_lowest_empty_state_percent": {"W 5d": 67, "O 2p": 26, "Y 4d": 3, "the rest": 3}}, "structure": {"cell": {"a": 19.16, "b": 5.624, "c": 11.405, "beta": 111.24}, "sites": [["Y", "2a", 0, 0, 0], ["Y", "4c", 0.1445, 0.404, 0.2067], ["Y", "4c", 0.1504, 0.0424, 0.7069], ["Cu", "2b", 0, 0.3801, 0.5], ["W", "4c", 0.0563, 0.5203, 0.8334], ["W", "4c", 0.0572, 0.906, 0.3505], ["W", "4c", 0.1858, 0.8474, 0.0332], ["W", "4c", 0.1897, 0.5876, 0.5403], ["O", "4c", 0.012, 0.3334, 0.133], ["O", "4c", 0.0136, 0.5886, 0.6631], ["O", "4c", 0.0174, 0.0792, 0.6348], ["O", "4c", 0.0171, 0.8129, 0.1759], ["O", "4c", 0.099, 0.6102, 0.0159], ["O", "4c", 0.1071, 0.8453, 0.524], ["O", "4c", 0.1165, 0.1209, 0.3259], ["O", "4c", 0.123, 0.3104, 0.8311], ["O", "4c", 0.128, 0.0724, 0.0702], ["O", "4c", 0.1324, 0.6214, 0.3619], ["O", "4c", 0.1319, 0.8034, 0.8544], ["O", "4c", 0.1345, 0.3725, 0.5824], ["O", "4c", 0.229, 0.6992, 0.1872], ["O", "4c", 0.2364, 0.7479, 0.6933], ["O", "4c", 0.2437, 0.8971, 0.4835], ["O", "4c", 0.2471, 0.5428, 0.9874]], "relaxed_in": "r²SCAN", "starting_structure": "a guess, made by putting other elements into another crystal's structure, and relaxing or resizing it with learned potentials"}, "ground_state": {"method": "r²SCAN", "program": "our DFT code", "energy_above_hull_meV_per_atom": 0, "magnetic_order": "none"}, "run_times": {"this_property": ["Our DFT code, r²SCAN single point with density of states (46 atoms, 108 k-points, 726-point k-mesh for the density of states): 21 min on 16 vCPUs (Intel Xeon)."]}}